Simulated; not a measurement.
{"formula": "Ba5In2P6", "space_group": "Pbam", "property": "effective masses", "method": {"name": "r²SCAN+rVV10 without spin–orbit coupling or phonons, as the bare bands' conductivity masses, averaged over each edge's carriers at 300 K", "program": "The DFT code and BoltzTraP2 26.3.1"}, "notes": ["A carrier's mass is the harmonic mean over directions.", "The distance to the next band is the least at one k-point, among the states within 0.1 eV of the edge.", "Coordinates of k are in the reciprocal axes of the conventional cell."], "caution": "Some of these results are doubtful; see the notes after them.", "values": {"electron_mass_mₑ": 0.44, "electron_masses_by_direction_mₑ": {"along c": 0.22, "along b": 0.75, "along a": 1.2}, "electron_density_of_states_mass_mₑ": 0.98, "effective_density_of_conduction_states_at_300_K_per_cm3": 2.4e+19, "conduction_bottom_at": "near k = (0, 0.37, 0)", "distance_to_the_next_conduction_band_eV": 0.0, "hole_mass_mₑ": 0.86, "hole_masses_by_direction_mₑ": {"along c": 0.34, "along b": 1.8, "along a": 34}, "hole_density_of_states_mass_mₑ": 2.3, "effective_density_of_valence_states_at_300_K_per_cm3": 8.8e+19, "valence_top_at": "near k = (0, 0.37, 0)", "distance_to_the_next_valence_band_eV": 0.0}, "structure": {"cell": {"a": 12.493, "b": 14.143, "c": 4.399}, "sites": [["Ba", "2a", 0, 0, 0], ["Ba", "4g", 0.0818, 0.2588, 0], ["Ba", "4g", 0.1766, 0.5121, 0], ["In", "4h", 0.1773, 0.7132, 0.5], ["P", "4g", 0.1622, 0.8121, 0], ["P", "4h", 0.0088, 0.4208, 0.5], ["P", "4h", 0.158, 0.1041, 0.5]], "relaxed_in": "r²SCAN+rVV10", "starting_structure": "a guess, made by putting other elements into another crystal's structure, and relaxing or resizing it with learned potentials"}, "ground_state": {"method": "r²SCAN+rVV10", "program": "dft", "energy_above_hull_meV_per_atom": 17, "magnetic_order": "none"}, "notes_on_the_results": {"notes": ["The gap of these bands, 0.32 eV, is well under HSE06's with spin–orbit coupling, 0.71, so a light band's mass is probably too light.", "The remaining notes are on the crystal's structure and ground state.", "In r²SCAN+rVV10, a gap as narrow as this crystal's is often half the real one, or less."], "on_the_method": {"known_error": "These bands' gap is far from HSE06's, which our tests don't cover, and a light band's mass can then be off by a factor of two or more."}}, "run_times": {"this_property": ["r²SCAN+rVV10 single point with band energies, 7 runs (26 atoms, 32 k-points): from 11 s (bands at 1 k-point) to 78 s (bands at 320 k-points) on 16 vCPUs (AMD EPYC), summing to 4.8 min.", "BoltzTraP2, band interpolation and Boltzmann transport (26 atoms, 7 bands, 480 irreducible k-points): 7 s on 4 vCPUs (AMD EPYC).", "Together these used 76 vCPU-minutes."]}}